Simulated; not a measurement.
{"formula": "RaTa6O16", "space_group": "Amm2", "property": "orbital make-up of the electronic states", "method": {"name": "r²SCAN, with Löwdin's projections of the states", "program": "our DFT code", "known_error": "In our tests on 61 crystals, our DFT code and VASP agreed within 0.05 eV on a centre and 1 point on a share nine times in ten, but another choice of orbitals often changes a share by 10 to 60% of itself, and typically moves a centre by 0.1 eV, or by 0.3 for an early metal's d and 0.7 for a metal's p."}, "notes": ["Our DFT code projects the states on free atoms' orbitals, made orthogonal by Löwdin's method, and our own script averages over energy, so counts and shares are approximate.", "A shell's centre is the mean energy of the middle 80% of its filled states, over all its element's atoms, and its marks are the means around their 10% and 90% points. Its count includes its share of the bonds, so a formally empty shell has one too.", "What a shell has below the lowest energy that is counted, as in the 2s bands of N, O and F, is left out, so its count can be short.", "Energies are from the valence-band top, and states are counted down to −12 eV. A shell may have gaps between its marks, so its centre is a mean and needn't be a level. Weight in a distant band can pull a mark far out, and the centre too.", "The shares of the highest filled and the lowest empty state are means over any states that are degenerate with them. Those within 0.3 eV can differ, since a flatter band nearby can outweigh that state.", "The rest of the states lies in shells that aren't named, such as most elements' outer s, or in no orbital, as between the atoms. Most metals' empty p shells aren't projected on, so their neighbours' counts and shares take in part of that weight.", "The empty d shell of Ra is projected on for the shares, and not for the counts.", "The d shell of Ra is wide enough to take in part of the neighbours' states, so its weight in the filled states can be too high.", "These states are calculated without spin–orbit coupling, which would split Ta 5d.", "The remaining notes are on the crystal's structure and ground state.", "Nearly all the compounds of Ra from which the hull is built are copies of like elements' compounds, so a missing competing phase is likelier than usual.", "The gap in r²SCAN is typically 20 to 30% too narrow, by our tests."], "values": {"filled_shells": {"Ta 5d": {"electrons_per_atom": 2.3, "centre_eV": -4.19, "lower_mark_eV": -5.9, "upper_mark_eV": -2.1}, "O 2p": {"electrons_per_atom": 4.9, "centre_eV": -2.86, "lower_mark_eV": -5.4, "upper_mark_eV": -0.9}}, "shares_within_0.3_eV_of_the_valence_band_top_percent": {"O 2p": 99, "the rest": 1}, "shares_within_0.3_eV_of_the_conduction_band_bottom_percent": {"Ta 5d": 94, "O 2p": 5, "the rest": 1}, "shares_of_the_highest_filled_state_percent": {"O 2p": 99, "the rest": 1}, "shares_of_the_lowest_empty_state_percent": {"Ta 5d": 96, "O 2p": 3, "Ra 6d": 1}}, "structure": {"cell": {"a": 3.886, "b": 10.285, "c": 15.258}, "sites": [["Ra", "2a", 0, 0, 0.0023], ["Ta", "2b", 0.5, 0, 0.1996], ["Ta", "2b", 0.5, 0, 0.4117], ["Ta", "4e", 0.5, 0.1856, 0.5867], ["Ta", "4e", 0.5, 0.1862, 0.8335], ["O", "2a", 0, 0, 0.1923], ["O", "2a", 0, 0, 0.4081], ["O", "2b", 0.5, 0, 0.5458], ["O", "2b", 0.5, 0, 0.8755], ["O", "4d", 0, 0.1788, 0.8516], ["O", "4d", 0, 0.1915, 0.5835], ["O", "4e", 0.5, 0.1218, 0.2996], ["O", "4e", 0.5, 0.1274, 0.1023], ["O", "4e", 0.5, 0.151, 0.7129], ["O", "4e", 0.5, 0.2005, 0.4513]], "relaxed_in": "r²SCAN", "starting_structure": "a guess, made by putting other elements into another crystal's structure, with its cell estimated from like compounds, by learned potentials and a fit to DFT's volumes"}, "ground_state": {"method": "r²SCAN", "program": "our DFT code", "energy_above_hull_meV_per_atom": 14, "magnetic_order": "none"}, "run_times": {"this_property": ["Our DFT code, r²SCAN single point with density of states, 2 runs (23 atoms, 63 k-points, 686-point k-mesh for the density of states): 1.8 to 1.9 min each on 16 vCPUs (Intel Xeon).", "Of these, the runs added for the analysis of the shells (methods run: r²SCAN) used 29 vCPU-minutes.", "Of these, the runs added for the analysis of the band edges (methods run: r²SCAN) used 31 vCPU-minutes.", "A calculation may also rest on runs that weren't added for it."]}}